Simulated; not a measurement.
{"series": "Reactions of Ni(tmeda)Cl2 in the gas: abstraction at C–H", "what_changes": "the other molecule", "about": "These values are gathered from the members' own records, and the series may have further members that aren't given here. A pair of members is compared in the methods that have both. The methods disagree on it if two put it in opposite orders, each by more than any stated margin, and it's otherwise too close to tell if one is within that margin. Signs are counted likewise. A percentage is null where the mean size is within the margin. Agreement between methods doesn't show that they're right.", "quantities": [{"quantity": "the reaction's enthalpy at 298 K, in kJ/mol", "methods_and_checks": ["Single points in def2-TZVPD in PySCF, on ωB97X-D3(BJ) structures (or in a few cases ωB97X-V's) that the learned potential OrbMol-v2 proposed, with harmonic thermal terms. Each is one reaction of free molecules in the gas, which was listed by rule, and the pair may react faster in another way. Against measurements on small molecules, ωB97M-V missed three of our five marks. Its reaction enthalpies are off by 7 kJ/mol on average (8%) in 27 cases with no transition metal, which passed, and by 20 (24%) in 14 with one, which missed. Its 16 rates of abstraction are off threefold on average, which passed. Its 12 other rates are off twentyfold, and their changes between like cases by 106%, which missed. The worst are its only two of transition metals: Ti(NMe2)4 with NH3 is ten million times too slow, for no known reason, and Fe(CO)4 with H2, which changes spin, 20,000 times too fast. Its 20 activation energies are off by 7 kJ/mol (42%), which missed. In that order CCSD(T), which lacks that Ti case, is off by 6%, 16%, elevenfold, eightfold and 21%. Four more cases have no calculated rate. Nearly all the rates are of silanes and germanes, and none is of Mo, W, Ru, Rh or Ir, nor of an exchange between centres, a silylation, an addition to an oxo or a transfer of O."], "members": [{"member": "Ni(tmeda)Cl2 + CH3 → Ni(CH3N(CH2)CH2CH2N(CH3)CH3)Cl2 + CH4 (tmeda is tetramethylethylenediamine, C6H16N2) (Ni(tmeda)Cl2 as a triplet)", "note": "Its own record has doubts.", "ωB97M-V": -83.5, "PW6B95-D3(BJ)": -104.3, "PBE0-D3(BJ)": -94.9, "r²SCAN-D4": -112.2}, {"member": "Ni(tmeda)Cl2 + CH3 → Ni(CH3N(CH3)CH2CHN(CH3)CH3)Cl2 + CH4 (tmeda is tetramethylethylenediamine, C6H16N2) (Ni(tmeda)Cl2 as a triplet)", "note": "Its own record has doubts.", "ωB97M-V": -63.6, "PW6B95-D3(BJ)": -90.0, "PBE0-D3(BJ)": -77.6, "r²SCAN-D4": -92.2}, {"member": "Ni(tmeda)Cl2 + Cl → Ni(CH3N(CH2)CH2CH2N(CH3)CH3)Cl2 + HCl (tmeda is tetramethylethylenediamine, C6H16N2) (Ni(tmeda)Cl2 as a triplet)", "note": "Its own record has doubts.", "ωB97M-V": -76.0, "PW6B95-D3(BJ)": -93.8, "PBE0-D3(BJ)": -91.4, "r²SCAN-D4": -120.4}, {"member": "Ni(tmeda)Cl2 + Cl → Ni(CH3N(CH3)CH2CHN(CH3)CH3)Cl2 + HCl (tmeda is tetramethylethylenediamine, C6H16N2) (Ni(tmeda)Cl2 as a triplet)", "note": "Its own record has doubts.", "ωB97M-V": -56.1, "PW6B95-D3(BJ)": -79.6, "PBE0-D3(BJ)": -74.2, "r²SCAN-D4": -100.4}, {"member": "Ni(tmeda)Cl2 + F → Ni(CH3N(CH2)CH2CH2N(CH3)CH3)Cl2 + HF (tmeda is tetramethylethylenediamine, C6H16N2) (Ni(tmeda)Cl2 as a triplet)", "note": "Its own record has doubts.", "ωB97M-V": -205.3, "PW6B95-D3(BJ)": -223.5, "PBE0-D3(BJ)": -217.4, "r²SCAN-D4": -247.6}, {"member": "Ni(tmeda)Cl2 + F → Ni(CH3N(CH3)CH2CHN(CH3)CH3)Cl2 + HF (tmeda is tetramethylethylenediamine, C6H16N2) (Ni(tmeda)Cl2 as a triplet)", "note": "Its own record has doubts.", "ωB97M-V": -185.4, "PW6B95-D3(BJ)": -209.3, "PBE0-D3(BJ)": -200.2, "r²SCAN-D4": -227.6}, {"member": "Ni(tmeda)Cl2 + H → Ni(CH3N(CH2)CH2CH2N(CH3)CH3)Cl2 + H2 (tmeda is tetramethylethylenediamine, C6H16N2) (Ni(tmeda)Cl2 as a triplet)", "note": "Its own record has doubts.", "ωB97M-V": -75.9, "PW6B95-D3(BJ)": -96.0, "PBE0-D3(BJ)": -83.8, "r²SCAN-D4": -121.0}, {"member": "Ni(tmeda)Cl2 + H → Ni(CH3N(CH3)CH2CHN(CH3)CH3)Cl2 + H2 (tmeda is tetramethylethylenediamine, C6H16N2) (Ni(tmeda)Cl2 as a triplet)", "note": "Its own record has doubts.", "ωB97M-V": -56.0, "PW6B95-D3(BJ)": -81.8, "PBE0-D3(BJ)": -66.5, "r²SCAN-D4": -101.1}, {"member": "Ni(tmeda)Cl2 + NH2 → Ni(CH3N(CH2)CH2CH2N(CH3)CH3)Cl2 + NH3 (tmeda is tetramethylethylenediamine, C6H16N2) (Ni(tmeda)Cl2 as a triplet)", "note": "Its own record has doubts.", "ωB97M-V": -91.8, "PW6B95-D3(BJ)": -109.3, "PBE0-D3(BJ)": -103.4, "r²SCAN-D4": -122.4}, {"member": "Ni(tmeda)Cl2 + NH2 → Ni(CH3N(CH3)CH2CHN(CH3)CH3)Cl2 + NH3 (tmeda is tetramethylethylenediamine, C6H16N2) (Ni(tmeda)Cl2 as a triplet)", "note": "Its own record has doubts.", "ωB97M-V": -72.0, "PW6B95-D3(BJ)": -95.1, "PBE0-D3(BJ)": -86.1, "r²SCAN-D4": -102.4}, {"member": "Ni(tmeda)Cl2 + O → Ni(CH3N(CH2)CH2CH2N(CH3)CH3)Cl2 + OH (tmeda is tetramethylethylenediamine, C6H16N2) (Ni(tmeda)Cl2 as a triplet) (O as a triplet)", "note": "Its own record has doubts.", "ωB97M-V": -74.5, "PW6B95-D3(BJ)": -91.0, "PBE0-D3(BJ)": -91.3, "r²SCAN-D4": -127.2}, {"member": "Ni(tmeda)Cl2 + O → Ni(CH3N(CH3)CH2CHN(CH3)CH3)Cl2 + OH (tmeda is tetramethylethylenediamine, C6H16N2) (Ni(tmeda)Cl2 as a triplet) (O as a triplet)", "note": "Its own record has doubts.", "ωB97M-V": -54.6, "PW6B95-D3(BJ)": -76.8, "PBE0-D3(BJ)": -74.1, "r²SCAN-D4": -107.2}, {"member": "Ni(tmeda)Cl2 + OH → Ni(CH3N(CH2)CH2CH2N(CH3)CH3)Cl2 + H2O (tmeda is tetramethylethylenediamine, C6H16N2) (Ni(tmeda)Cl2 as a triplet)", "note": "Its own record has doubts.", "ωB97M-V": -134.4, "PW6B95-D3(BJ)": -151.4, "PBE0-D3(BJ)": -146.6, "r²SCAN-D4": -170.6}, {"member": "Ni(tmeda)Cl2 + OH → Ni(CH3N(CH3)CH2CHN(CH3)CH3)Cl2 + H2O (tmeda is tetramethylethylenediamine, C6H16N2) (Ni(tmeda)Cl2 as a triplet)", "note": "Its own record has doubts.", "ωB97M-V": -114.5, "PW6B95-D3(BJ)": -137.2, "PBE0-D3(BJ)": -129.4, "r²SCAN-D4": -150.7}], "agreement": {"margin": 4.0, "all methods": {"on_each_member's_sign": {"agree": 14, "disagree": 0}, "on_each_pair's_order": {"agree": 68, "disagree": 11, "too_close_to_tell": 12}}, "PW6B95-D3(BJ) against ωB97M-V": {"on_each_member's_sign": {"agree": 14, "disagree": 0}, "on_each_pair's_order": {"agree": 80, "disagree": 0, "too_close_to_tell": 11}, "mean_difference": -21.1, "mean_absolute_difference_as_percent_of_the_mean_size": 22.0, "mean_absolute_difference_in_changes_between_members_as_percent_of_their_mean_size": 7.8}, "PBE0-D3(BJ) against ωB97M-V": {"on_each_member's_sign": {"agree": 14, "disagree": 0}, "on_each_pair's_order": {"agree": 78, "disagree": 0, "too_close_to_tell": 13}, "mean_difference": -13.8, "mean_absolute_difference_as_percent_of_the_mean_size": 14.4, "mean_absolute_difference_in_changes_between_members_as_percent_of_their_mean_size": 7.3}, "r²SCAN-D4 against ωB97M-V": {"on_each_member's_sign": {"agree": 14, "disagree": 0}, "on_each_pair's_order": {"agree": 70, "disagree": 8, "too_close_to_tell": 13}, "mean_difference": -40.0, "mean_absolute_difference_as_percent_of_the_mean_size": 41.6, "mean_absolute_difference_in_changes_between_members_as_percent_of_their_mean_size": 19.2}}}, {"quantity": "the enthalpy of the fastest path's highest saddle over the free reactants at 298 K, in kJ/mol", "methods_and_checks": ["Single points in def2-TZVPD in PySCF, on ωB97X-D3(BJ) structures (or in a few cases ωB97X-V's) that the learned potential OrbMol-v2 proposed, with harmonic thermal terms. Each is one reaction of free molecules in the gas, which was listed by rule, and the pair may react faster in another way. Against measurements on small molecules, ωB97M-V missed three of our five marks. Its reaction enthalpies are off by 7 kJ/mol on average (8%) in 27 cases with no transition metal, which passed, and by 20 (24%) in 14 with one, which missed. Its 16 rates of abstraction are off threefold on average, which passed. Its 12 other rates are off twentyfold, and their changes between like cases by 106%, which missed. The worst are its only two of transition metals: Ti(NMe2)4 with NH3 is ten million times too slow, for no known reason, and Fe(CO)4 with H2, which changes spin, 20,000 times too fast. Its 20 activation energies are off by 7 kJ/mol (42%), which missed. In that order CCSD(T), which lacks that Ti case, is off by 6%, 16%, elevenfold, eightfold and 21%. Four more cases have no calculated rate. Nearly all the rates are of silanes and germanes, and none is of Mo, W, Ru, Rh or Ir, nor of an exchange between centres, a silylation, an addition to an oxo or a transfer of O."], "members": [{"member": "Ni(tmeda)Cl2 + CH3 → Ni(CH3N(CH2)CH2CH2N(CH3)CH3)Cl2 + CH4 (tmeda is tetramethylethylenediamine, C6H16N2) (Ni(tmeda)Cl2 as a triplet)", "note": "Its own record has doubts.", "ωB97M-V": 111.9, "PW6B95-D3(BJ)": 91.0, "PBE0-D3(BJ)": 88.3, "r²SCAN-D4": 54.8}, {"member": "Ni(tmeda)Cl2 + CH3 → Ni(CH3N(CH3)CH2CHN(CH3)CH3)Cl2 + CH4 (tmeda is tetramethylethylenediamine, C6H16N2) (Ni(tmeda)Cl2 as a triplet)", "note": "Its own record has doubts.", "ωB97M-V": 42.7, "PW6B95-D3(BJ)": 31.0, "PBE0-D3(BJ)": 26.0, "r²SCAN-D4": 22.1}, {"member": "Ni(tmeda)Cl2 + Cl → Ni(CH3N(CH2)CH2CH2N(CH3)CH3)Cl2 + HCl (tmeda is tetramethylethylenediamine, C6H16N2) (Ni(tmeda)Cl2 as a triplet)", "note": "Its own record has doubts.", "ωB97M-V": 64.9, "PW6B95-D3(BJ)": 41.8, "PBE0-D3(BJ)": 42.1, "r²SCAN-D4": 12.4}, {"member": "Ni(tmeda)Cl2 + Cl → Ni(CH3N(CH3)CH2CHN(CH3)CH3)Cl2 + HCl (tmeda is tetramethylethylenediamine, C6H16N2) (Ni(tmeda)Cl2 as a triplet)", "note": "Its own record has doubts.", "ωB97M-V": -31.6, "PW6B95-D3(BJ)": -48.3, "PBE0-D3(BJ)": -56.6, "r²SCAN-D4": -76.3}, {"member": "Ni(tmeda)Cl2 + F → Ni(CH3N(CH2)CH2CH2N(CH3)CH3)Cl2 + HF (tmeda is tetramethylethylenediamine, C6H16N2) (Ni(tmeda)Cl2 as a triplet)", "note": "Its own record has doubts.", "ωB97M-V": -53.1, "PW6B95-D3(BJ)": -82.2, "PBE0-D3(BJ)": -64.2, "r²SCAN-D4": -120.2}, {"member": "Ni(tmeda)Cl2 + F → Ni(CH3N(CH3)CH2CHN(CH3)CH3)Cl2 + HF (tmeda is tetramethylethylenediamine, C6H16N2) (Ni(tmeda)Cl2 as a triplet)", "note": "Its own record has doubts.", "ωB97M-V": -100.2, "PW6B95-D3(BJ)": -120.1, "PBE0-D3(BJ)": -112.7, "r²SCAN-D4": -146.3}, {"member": "Ni(tmeda)Cl2 + H → Ni(CH3N(CH2)CH2CH2N(CH3)CH3)Cl2 + H2 (tmeda is tetramethylethylenediamine, C6H16N2) (Ni(tmeda)Cl2 as a triplet)", "note": "Its own record has doubts.", "ωB97M-V": 60.6, "PW6B95-D3(BJ)": 41.3, "PBE0-D3(BJ)": 39.4, "r²SCAN-D4": -13.7}, {"member": "Ni(tmeda)Cl2 + H → Ni(CH3N(CH3)CH2CHN(CH3)CH3)Cl2 + H2 (tmeda is tetramethylethylenediamine, C6H16N2) (Ni(tmeda)Cl2 as a triplet)", "note": "Its own record has doubts.", "ωB97M-V": 70.3, "PW6B95-D3(BJ)": 33.6, "PBE0-D3(BJ)": 43.6, "r²SCAN-D4": 9.5}, {"member": "Ni(tmeda)Cl2 + NH2 → Ni(CH3N(CH2)CH2CH2N(CH3)CH3)Cl2 + NH3 (tmeda is tetramethylethylenediamine, C6H16N2) (Ni(tmeda)Cl2 as a triplet)", "note": "Its own record has doubts.", "ωB97M-V": 47.9, "PW6B95-D3(BJ)": 21.1, "PBE0-D3(BJ)": 26.3, "r²SCAN-D4": -9.3}, {"member": "Ni(tmeda)Cl2 + NH2 → Ni(CH3N(CH3)CH2CHN(CH3)CH3)Cl2 + NH3 (tmeda is tetramethylethylenediamine, C6H16N2) (Ni(tmeda)Cl2 as a triplet)", "note": "Its own record has doubts.", "ωB97M-V": 104.8, "PW6B95-D3(BJ)": 74.5, "PBE0-D3(BJ)": 74.5, "r²SCAN-D4": 38.6}, {"member": "Ni(tmeda)Cl2 + OH → Ni(CH3N(CH2)CH2CH2N(CH3)CH3)Cl2 + H2O (tmeda is tetramethylethylenediamine, C6H16N2) (Ni(tmeda)Cl2 as a triplet)", "note": "Its own record has doubts.", "ωB97M-V": 35.3, "PW6B95-D3(BJ)": 3.1, "PBE0-D3(BJ)": 12.7, "r²SCAN-D4": -55.7}, {"member": "Ni(tmeda)Cl2 + OH → Ni(CH3N(CH3)CH2CHN(CH3)CH3)Cl2 + H2O (tmeda is tetramethylethylenediamine, C6H16N2) (Ni(tmeda)Cl2 as a triplet)", "note": "Its own record has doubts.", "ωB97M-V": 42.8, "PW6B95-D3(BJ)": 10.8, "PBE0-D3(BJ)": 15.3, "r²SCAN-D4": -38.9}], "agreement": {"margin": 4.0, "all methods": {"on_each_member's_sign": {"agree": 8, "disagree": 4}, "on_each_pair's_order": {"agree": 56, "disagree": 7, "too_close_to_tell": 3}}, "PW6B95-D3(BJ) against ωB97M-V": {"on_each_member's_sign": {"agree": 11, "disagree": 0, "too_close_to_tell": 1}, "on_each_pair's_order": {"agree": 60, "disagree": 3, "too_close_to_tell": 3}, "mean_difference": -24.9, "mean_absolute_difference_as_percent_of_the_mean_size": 39.0, "mean_absolute_difference_in_changes_between_members_as_percent_of_their_mean_size": 12.5}, "PBE0-D3(BJ) against ωB97M-V": {"on_each_member's_sign": {"agree": 12, "disagree": 0}, "on_each_pair's_order": {"agree": 61, "disagree": 0, "too_close_to_tell": 5}, "mean_difference": -21.8, "mean_absolute_difference_as_percent_of_the_mean_size": 34.1, "mean_absolute_difference_in_changes_between_members_as_percent_of_their_mean_size": 9.4}, "r²SCAN-D4 against ωB97M-V": {"on_each_member's_sign": {"agree": 8, "disagree": 4}, "on_each_pair's_order": {"agree": 59, "disagree": 5, "too_close_to_tell": 2}, "mean_difference": -59.9, "mean_absolute_difference_as_percent_of_the_mean_size": 93.9, "mean_absolute_difference_in_changes_between_members_as_percent_of_their_mean_size": 30.1}}}]}